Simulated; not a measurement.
{"formula": "GdTcSi", "space_group": "P4/nmm", "property": "orbital make-up of the electronic states", "method": {"name": "r²SCAN, with Löwdin's projections of the states", "program": "our DFT code", "known_error": "In our tests on 61 crystals, our DFT code and VASP agreed within 0.05 eV on a centre and 1 point on a share nine times in ten, but another choice of orbitals often changes a share by 10 to 60% of itself, and typically moves a centre by 0.1 eV, or by 0.3 for an early metal's d and 0.7 for a metal's p."}, "notes": ["Our DFT code projects the states on free atoms' orbitals, made orthogonal by Löwdin's method, and our own script averages over energy, so counts and shares are approximate.", "A shell's centre is the mean energy of the middle 80% of its filled states, over all its element's atoms, and its marks are the means around their 10% and 90% points. Its count includes its share of the bonds, so a formally empty shell has one too.", "r²SCAN puts Gd's filled 4f states about 3 eV too high, and its empty ones too low.", "Energies are from the Fermi level, and states are counted down to −12 eV, or −17 for Gd 5d and Si 3p. A shell may have gaps between its marks, so its centre is a mean and needn't be a level. Weight in a distant band can pull a mark far out, and the centre too.", "Densities of states are of both spins, and are converged to about 5%, except beside narrow peaks and in dips. Those at the Fermi level are averaged over about 0.1 eV, so beside a steep edge they take in its tail.", "The rest of the states lies in shells that aren't named, such as most elements' outer s, or in no orbital, as between the atoms. Most metals' empty p shells aren't projected on, so their neighbours' counts and shares take in part of that weight.", "The d shell of Gd is wide enough to take in part of the neighbours' states, so its weight in the filled states and at the Fermi level can be too high.", "These states are calculated without spin–orbit coupling, which would split Gd 4f.", "The remaining notes are on the crystal's structure and ground state.", "r²SCAN can choose the wrong magnetic order in a metal."], "values": {"filled_shells": {"Gd 5d": {"electrons_per_atom": 2.1, "centre_eV": -2.25, "lower_mark_eV": -6.4, "upper_mark_eV": -0.4}, "Gd 4f": {"electrons_per_atom": 7.1, "centre_eV": -5.13, "lower_mark_eV": -5.2, "upper_mark_eV": -5.1}, "Tc 4d": {"electrons_per_atom": 6.4, "centre_eV": -2.08, "lower_mark_eV": -4.7, "upper_mark_eV": -0.5}, "Si 3p": {"electrons_per_atom": 2.8, "centre_eV": -3.14, "lower_mark_eV": -4.6, "upper_mark_eV": -1.1}}, "states_at_the_fermi_level_per_eV_per_atom": 0.51, "mean_states_per_eV_per_atom_in_ranges_from_the_fermi_level": {"−1.5 to 0 eV": 0.93, "−0.3 to 0 eV": 0.53, "0 to 0.3 eV": 0.54, "0 to 1.5 eV": 0.6}, "shares_at_the_fermi_level_percent": {"Tc 4d": 48, "Gd 5d": 29, "Si 3p": 13, "Gd 4f": 2, "the rest": 9}, "states_at_the_fermi_level_per_eV_per_atom_of_its_element": {"Gd 5d": 0.44, "Gd 4f": 0.029, "Tc 4d": 0.74, "Si 3p": 0.2}}, "structure": {"origin_choice": 2, "cell": {"a": 4.358, "c": 6.37}, "sites": [["Gd", "2c", 0.25, 0.25, 0.3122], ["Tc", "2a", 0.75, 0.25, 0], ["Si", "2c", 0.25, 0.25, 0.8207]], "relaxed_in": "r²SCAN", "starting_structure": "a guess, made by putting other elements into another crystal's structure, and relaxing or resizing it with learned potentials"}, "ground_state": {"method": "r²SCAN", "program": "our DFT code", "energy_above_hull_meV_per_atom": 39, "magnetic_order": "antiferromagnetic"}, "notes_on_the_results": {"notes": ["Within 1.5 eV of the Fermi level the density of states, per eV and atom and averaged over about 0.1 eV, is highest (1.33) at −0.60 eV. It stays above half of that from −1.33 to −0.28 eV. Within 1.5 eV of the Fermi level it is lowest (0.47) at +1.15 eV."]}, "run_times": {"this_property": ["Our DFT code, r²SCAN single point with density of states (12 atoms, 192 k-points, 1,350-point k-mesh for the density of states, spin-polarised): 35 s on 16 vCPUs (Intel Xeon)."]}}